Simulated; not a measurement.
{"property": "local vibrational modes of a defect", "host": "α-Al₂O₃", "formula": "Al2O3", "defect": "Ca on a site of Al paired with N on a site of O", "symbol": "Ca_Al–N_O", "charge": "0", "space_group_of_the_host": "R-3c", "series": ["Local modes of N on a site of O paired with another defect, in α-Al₂O₃", "Local modes of Ca_Al–N_O in α-Al₂O₃, by charge", "Local modes of Ca_Al–N_O(0) across hosts"], "method": "Every value is calculated by DFT, and not measured, in the plane-wave PAW program VASP 6.6.1, and is in the meta-GGA r²SCAN unless it's under another method's name. The cell has 80 sites, on the lattice of r²SCAN in our DFT code, with one mean-value k-point, a cutoff of 500 eV and the PAW files Al, Ca_sv_GW, N_GW_new and O_GW_new. Each run began with a rough one in PBEsol. The form and spin that it starts from were the lowest at this charge in HSE06, in a search of many sites, shapes and spins in our DFT code, on an earlier build, in which this charge is stable for some Fermi levels. That leaves out states whose carrier spreads into the host's bands. Such a search misses a lower form in about 4% of cases. r²SCAN relaxed that start, and moved the light atom (N#1) by ±0.02 Å along three axes. The other force constants began as the perfect supercell's in r²SCAN, with guessed springs for new bonds. Those that a local mode needs were then calculated, by further moves along it, until at least 95% of it lay along calculated moves. That analysis is by our own code. To compare methods, the screened hybrid HSE06 and the GGAs PBEsol and RPBE were each set to relax the defect in that cell, and to move one light atom there along its stiffest axis. All keep that one lattice. Each method's own would change its values. There is no dispersion term, spin–orbit coupling, temperature or zero-point expansion of the lattice.", "lab_check": "For modes of heavier atoms, r²SCAN passed a check against 45 measured lines in semiconductors, with none in an oxide. It found no mode for one. Its harmonic values of the rest were 2.0% off on average and 9% at worst, and its changes between defects in one host were 8% off, with the right sign in 269 of the 270 that were over 3%. HSE06 was about 2% off, and PBEsol and RPBE 3 to 4% too low. Over both H and heavier atoms, 45 isotope shifts were 4.6% off. Most of the measured lines were read in abstracts, reviews and tables, and no mode in a gap of the host's bands was among them.", "known_error": "In 95 defects in oxides, nitrides and other crystals with wide gaps, a cell of about twice this size changed local modes by 0.5% on average and 2.6% at most, but for one that relaxed otherwise. A 2×2×2 k-mesh changed those of about 120 defects by 0.2% on average and 3% at most. Harder PAW files at 950 eV changed 115 defects' modes by 0.5% on average and 7% at most. Moving every atom changed three defects' by at most 0.2%. A mode near a band's edge can count as local in one cell and not in another, and one can be missed if it's weakly localised, above all in a gap, or if it lies mostly on a displaced neighbour. Under 1,000 cm⁻¹ HSE06's values, which come from its forces, are now and then rough. ", "definitions": "A local mode here lies outside the perfect crystal's phonon bands (over 1% above their top, or in a gap and 2.5% clear of them), and has at least 30% of its kinetic energy on the light atoms and their neighbours. The defect's other atoms may have modes of their own, which are given apart, and only where they were calculated and lie over 2% above the bands. The point group is that of the atoms within about 3 Å of the defect, to 0.05 Å. Modes that it makes degenerate are given as one, at their mean, since the cell's shape and its k-points can split them, and can lower the point group too. Wavenumbers are harmonic unless they're called anharmonic, and are for each element's commonest isotope. Whether a mode shows in infrared absorption or Raman scattering isn't calculated. A light atom's force constants and own wavenumbers are with every other atom held, along its three principal axes, and aren't lines of a spectrum. Its quartiles are those of the wavenumbers among which its kinetic energy along that axis is shared once all atoms move. Inside the host's bands these are rough, since they rest mostly on the perfect crystal's force constants, and are no sharp lines. A small v is a vacancy.", "structure_in_r²SCAN": {"shape": "One N lies 0.68 Å from a 4-fold site of O, with 1 O at 1.60 Å, 3 Al at 1.87 to 1.92 Å and 1 Ca at 2.20 Å. One Ca lies 0.41 Å from a 6-fold site of Al, with 5 O at 2.09 to 2.42 Å and 1 N at 2.20 Å. Those two atoms are 2.20 Å apart.", "point_group": "C1", "atoms_Å": {"N#1": "0.000 0.000 0.000", "O#2": "-0.001 -1.595 0.043", "Al#3": "0.977 -0.594 -1.476", "Al#4": "0.927 -0.622 1.532", "Al#5": "-1.575 0.673 -0.872", "Ca#6": "0.820 1.974 0.502"}, "largest_force_left_eV/Å": 0.01}, "electrons_in_r²SCAN": {"net_spin_μB": 0, "least_gap_within_one_spin_at_the_k_point_eV": 4.21, "energies_of_other_net_spins_above_it_unrelaxed_eV": {"2 μB": 3.38}}, "top_of_the_host's_phonon_bands_in_r²SCAN": "877 cm⁻¹, from the force constants of a perfect cell of 190 sites. Those lack the long-range field of the longest longitudinal optical waves, which may lie higher, or in a gap. Without that field a gap among the optical bands can also close, and a mode in it then isn't listed.", "local_modes": "In r²SCAN none was found about N#1, whose motion is shared among the host's own modes, or only weakly localised.", "light_atoms_in_r²SCAN": [{"atom": "N#1", "neighbours_Å": {"O#2": 1.596, "Al#3": 1.867, "Al#4": 1.895, "Al#5": 1.922, "Ca#6": 2.196}, "principal_axes": [{"axis": "-0.67 0.13 -0.73", "force_constant_eV/Å²": 30.2, "own_wavenumber_cm⁻¹": 766, "quartiles_cm⁻¹": [670, 830, 880]}, {"axis": "-0.41 0.76 0.51", "force_constant_eV/Å²": 23.7, "own_wavenumber_cm⁻¹": 678, "quartiles_cm⁻¹": [430, 760, 810]}, {"axis": "0.62 0.64 -0.46", "force_constant_eV/Å²": 22.1, "own_wavenumber_cm⁻¹": 655, "quartiles_cm⁻¹": [490, 740, 780]}]}], "own_wavenumber_of_N#1_along_its_stiffest_axis": {"by_method_cm⁻¹": {"r²SCAN": 766, "HSE06": 765, "PBEsol": 755, "RPBE": 762}, "methods'_range_as_%_of_their_mean": 1.4}, "bonds_by_method_Å": {"N#1–O#2": {"r²SCAN": 1.596, "HSE06": 1.553, "PBEsol": 1.578, "RPBE": 1.605}}, "host_crystal": {"primitive_cell_Å": ["-4.7596 0.0000 0.0000", "2.3798 -4.1219 0.0000", "-2.3798 1.3740 4.3321"], "supercell_matrices": {"80 sites": [[-2, -2, 0], [-2, 0, 0], [0, 0, -2]]}}, "run_times": ["r²SCAN relaxation, force constants and local modes, in VASP, in the small cell (80 atoms): 1,340 s on 16 vCPUs (AMD EPYC).", "HSE06 relaxation and displacements, in VASP, in the small cell (80 atoms): 1,113 s on 16 vCPUs (Intel Xeon).", "PBEsol relaxation and displacements, in VASP, in the small cell (80 atoms): 129 s on 16 vCPUs (AMD EPYC).", "RPBE relaxation and displacements, in VASP, in the small cell (80 atoms): 245 s on 16 vCPUs (AMD EPYC).", "r²SCAN single point at another spin, in VASP, in the small cell (80 atoms): 129 s on 16 vCPUs (AMD EPYC)."]}